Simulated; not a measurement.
{"reaction": "RhCl(CO)2 + AlI3 → RhI(CO)2 + AlClI2", "what": "Exchange of ligands in the gas: Cl on Rh changes places with I on the Al of AlI3.", "about": "One reaction of two uncharged molecules in the gas. The first is a precursor for atomic layer or chemical vapour deposition, a fragment of one or the product of its earlier exchanges, and the other a co-reactant, etchant, by-product or radical that it may meet. Such reactions run where doses overlap, and are only analogues of those on a surface. The reaction was listed by rule, so the same pair may react faster in another way, and its molecules may never have been made. Each is taken as a monomer, though some, such as BH3 and many of Al's, dimerise. Formulas show which atoms are joined, and no multiple bonds.", "method": {"program": "PySCF 2.15.1, in Gaussian basis sets with density fitting. Elements beyond Kr have scalar-relativistic core potentials, and lighter ones no relativity.", "search": "The learned potential OrbMol-v2 searched each molecule's shapes, conformers and spins. It sought the path from random guesses with the bonds half made, and by drawing the free molecules together, and followed each saddle down on both sides. Isomers of one complex are taken to interconvert freely.", "structures": "The lowest few forms of each molecule and the lowest path's saddles were relaxed in ωB97X-D3(BJ), in def2-TZVP with def2-SVP on C and H. So were that path's intermediates, and the reactants' complex and the deepest one where the potential binds them by over 34 kJ/mol, in one whole spin. That functional also gave the harmonic vibrations (by finite differences), the dipoles, the Mayer bond orders and the Hirshfeld charges, whose free atoms are spherical, spin-restricted Hartree–Fock ones.", "energies": "Single points on those structures in def2-TZVPD, with no counterpoise correction. ωB97M-V is the main method, and each molecule has the spin that is lowest in it. Open shells are unrestricted, and so is a singlet saddle, pair's complex or molecule with a partly filled d shell, where ωB97X-D3(BJ) finds that lower. Those states were tested for stability only in that functional, from which the others start. The d⁰ molecules of Cr, Ru and Os were tested too, unless a doubt says otherwise, but are taken as open shells only where all four functionals prefer that by 8 kJ/mol or more, since exact exchange favours it. Other singlet molecules are restricted and untested. r²SCAN has no exact exchange, and usually puts barriers too low. Spin–orbit coupling is left out, but for the levels of free O, OH and halogen atoms, which are from separate first-order PBE0 runs in our DFT code.", "CCSD(T)": "On restricted Hartree–Fock orbitals with a frozen core, in def2-TZVPP, plus MP2's change on going to def2-QZVPP. It isn't extrapolated to a complete basis. Transition metals' outer s and p shells, and the d shells of Ga to Br and In to I, are correlated in these valence bases with no counterpoise correction, which overbinds their saddles and complexes (by up to 26 kJ/mol, or 39%, in a few tests in MP2).", "thermal_terms": "Ideal gases at 1 bar, of rigid rotors with unscaled harmonic vibrations, each in one conformer. The entropy of modes under about 100 cm⁻¹ is damped by Grimme's formula. All the methods share these terms.", "rates": "Transition-state theory from the free reactants over each saddle, with Eckart's tunnelling. That is in series with their meeting, as hard spheres 5 Å across, and with the products' parting, by detailed balance with such a meeting (or for a single product, with its falling apart at kT/h). They're forward rates, in the limit of high pressure, with any complex in a steady state. An error of 10 kJ/mol changes one eightfold at 300 °C. The shared entropies' error can be tenfold too, and isn't in the spread."}, "known_errors": ["Against measurements on small molecules, ωB97M-V missed three of our five marks. Its reaction enthalpies are off by 7 kJ/mol on average (8%) in 27 cases with no transition metal, which passed, and by 20 (24%) in 14 with one, which missed. Its 16 rates of abstraction are off threefold on average, which passed. Its 12 other rates are off twentyfold, and their changes between like cases by 106%, which missed. The worst are its only two of transition metals: Ti(NMe2)4 with NH3 is ten million times too slow, for no known reason, and Fe(CO)4 with H2, which changes spin, 20,000 times too fast. Its 20 activation energies are off by 7 kJ/mol (42%), which missed. In that order CCSD(T), which lacks that Ti case, is off by 6%, 16%, elevenfold, eightfold and 21%. Four more cases have no calculated rate. Nearly all the rates are of silanes and germanes, and none is of Mo, W, Ru, Rh or Ir, nor of an exchange between centres, a silylation, an addition to an oxo or a transfer of O.", "In 47 random cases with a rate, most of them small, a separate search from other random starts gave one over ten times higher in 1 (2%), by 300,000 times, and over ten times lower in 2.", "DFT refines only the potential's lowest saddle for a stage, unless that fails. "], "molecules": {"RhCl(CO)2": {"spin": "singlet", "reacting_bonds": ["Rh–Cl 2.24 Å, order 0.84"], "charges_e": ["Rh +0.27"], "dipole_D": 3.4, "symmetry_number": 1}, "AlI3": {"spin": "singlet", "reacting_bonds": ["Al–I 2.43 Å, order 1.29"], "charges_e": ["Al +0.35"], "dipole_D": 0.01, "symmetry_number": 6}, "RhI(CO)2": {"spin": "singlet", "reacting_bonds": ["Rh–I 2.53 Å, order 0.92"], "charges_e": ["Rh +0.21"], "dipole_D": 3.03, "symmetry_number": 1}, "AlClI2": {"spin": "singlet", "reacting_bonds": ["Al–Cl 2.07 Å, order 1.26"], "charges_e": ["Al +0.41"], "dipole_D": 0.55, "symmetry_number": 2}}, "reaction_enthalpy_at_298_K_kJ_mol": {"ωB97M-V": -40.0, "PW6B95-D3(BJ)": -39.6, "PBE0-D3(BJ)": -38.1, "r²SCAN-D4": -39.4, "CCSD(T)": -43.6, "range": "5.5 kJ/mol, 14% of their mean size", "signs": "agree"}, "of_which_zero_point_kJ_mol": -0.1, "reaction_entropy_at_298_K_J_mol_K": 9.5, "ωB97M-V_reaction_free_energy_at_1_bar_kJ_mol": {"100 °C": -43.6, "200 °C": -44.7, "300 °C": -45.8, "400 °C": -46.9}, "paths": [{"whole_spin": "singlet", "tries": 64, "path": "The lowest found. A lower one may exist.", "stages": [{"no_barrier": "On the potential the free reactants can fall together into an intermediate with both the old and the new bonds with no barrier. ωB97X-D3(BJ) single points at 25 places on that approach, from +2 to -259 kJ/mol over those molecules in their lowest spins, show none over 4 kJ/mol, though one between two of them wouldn't show, and that functional and basis tend to bind more than ωB97M-V does."}, {"no_barrier": "On the potential the free products can fall together into an intermediate with both the old and the new bonds with no barrier. ωB97X-D3(BJ) single points at 25 places on that approach, from +2 to -216 kJ/mol over those molecules in their lowest spins, show none over 4 kJ/mol, though one between two of them wouldn't show, and that functional and basis tend to bind more than ωB97M-V does."}], "lowest_complexes_found": [{"what": "the products' complex", "enthalpy_over_the_free_reactants_at_298_K_kJ_mol": {"ωB97M-V": -224.5, "PW6B95-D3(BJ)": -226.4, "PBE0-D3(BJ)": -221.3, "r²SCAN-D4": -206.2, "range": "20.2 kJ/mol, 9% of their mean size", "signs": "agree"}, "entropy_at_298_K_J_mol_K": -181.8, "parting": ["Rh–Cl 3.74 Å, order 0.03", "Al–I 2.57 Å, order 0.75"], "forming": ["Rh–I 2.66 Å, order 0.58", "Al–Cl 2.10 Å, order 1.18"], "other_bonds_between_the_two": ["Rh–I 2.66 Å, order 0.58"], "charge_on_the_first_reactants_atoms_e": -0.04}, {"what": "an intermediate with both the old and the new bonds", "enthalpy_over_the_free_reactants_at_298_K_kJ_mol": {"ωB97M-V": -208.2, "PW6B95-D3(BJ)": -211.1, "PBE0-D3(BJ)": -203.2, "r²SCAN-D4": -190.2, "range": "20.9 kJ/mol, 10% of their mean size", "signs": "agree"}, "entropy_at_298_K_J_mol_K": -180.5, "parting": ["Rh–Cl 2.43 Å, order 0.46", "Al–I 2.58 Å, order 0.73"], "forming": ["Rh–I 2.66 Å, order 0.60", "Al–Cl 2.21 Å, order 0.78"], "charge_on_the_first_reactants_atoms_e": 0.1}]}], "rates": {"no_saddle": "The methods enter only by the reaction's free energy, so their agreement says nothing of the rate's error.", "°C": [100, 200, 300, 400], "log10_rate_constant_cm3_per_molecule_and_s": {"hard spheres": [-9.7, -9.7, -9.6, -9.6]}, "ωB97M-V_log10_chance_per_collision": [0.0, 0.0, 0.0, 0.0], "ωB97M-V_limited_at_300_°C_by": "the reactants' meeting, so this is only a ceiling, and the need to line up can make the real rate far lower"}, "doubts": ["Some of these results are doubtful; see the notes after them."], "notes_on_the_results": {"doubts": ["At 100 °C and 1 bar a complex's free energy in ωB97M-V is 112 kJ/mol under both the free reactants' and the products'. So once collisions have cooled it the pair can be held there, and the products may come far more slowly than this rate, which counts only free reactants."]}, "run_times": ["search over shapes, conformers and spins, with the learned potential OrbMol-v2, 4 runs (4 to 6 atoms): 13 to 26 s each on 4 vCPUs (AMD EPYC).", "ωB97X-D3(BJ) relaxations and vibrations, and single points in four functionals, in PySCF, 2 runs (6 atoms): 1,873 to 2,351 s each on 16 vCPUs (AMD EPYC).", "ωB97X-D3(BJ) relaxations and vibrations, and single points in four functionals, in PySCF, 2 runs (4 atoms): 91 to 127 s each on 8 vCPUs (AMD EPYC).", "search for a reaction's path, with the learned potential OrbMol-v2 (10 atoms): 175 s on 16 vCPUs (AMD EPYC).", "ωB97X-D3(BJ) single points along a path, in PySCF, 2 runs (10 atoms): 1,354 to 1,536 s each on 16 vCPUs (AMD EPYC).", "ωB97X-D3(BJ) relaxation of a complex, its vibrations, and single points in four functionals, in PySCF, 3 runs (10 atoms): 1,595 to 3,546 s each on 16 vCPUs (AMD EPYC, Intel Xeon).", "CCSD(T) in a triple-zeta basis, and MP2 in that and a quadruple-zeta one, in PySCF, 3 runs (4 to 6 atoms): 207 to 564 s each on 8 vCPUs (AMD EPYC).", "CCSD(T) in a triple-zeta basis, and MP2 in that and a quadruple-zeta one, in PySCF (6 atoms): 530 s on 16 vCPUs (AMD EPYC)."]}